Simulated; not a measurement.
{"series": "added HX (1.0 per nm², or 1/6 for each (1×1) cell of the unreconstructed face), on GaN(10-10), with one OH on each top Ga and one H on each top N", "what_changes": "the halogen X", "about": "These values are gathered from the members' own records, and the series may have further members that aren't given here. A pair of members is compared in the methods that have both. The methods disagree on it if two put it in opposite orders, each by more than any stated margin, and it's otherwise too close to tell if one is within that margin. Signs are counted likewise. A percentage is null where the mean size is within the margin. Agreement between methods doesn't show that they're right.", "quantities": [{"quantity": "the mean energy of HX(g) → HX(surface, split or whole), in eV", "methods_and_checks": ["r²SCAN+rVV10, on the lowest structures that a search on learned potentials and DFT's relaxations found. A mean or a change counts from the starting surface. RPBE, rev-vdW-DF2 and HSE06 are single points on the r²SCAN+rVV10 structures and lattice, and of those only rev-vdW-DF2 has dispersion. The cell keeps the untreated lattice, so a modified layer can be strained. Energies have no zero-point, thermal or spin–orbit terms, and none is a barrier. These values haven't been checked against measurements."], "members": [{"member": "F", "note": "Back bonds broken in the cell: 6 (6 of them to the starting surface's bridging OH, NHₓ or F). Added atoms that lie beneath a neighbour, other than H on N, O or a halogen: 0. Still whole: 0 of the 1 HF. New bonds among the surface's own atoms: 1 Ga–N. Formed, and still on the surface: 1 NH₃.", "r²SCAN+rVV10": -1.3, "RPBE": -1.02, "rev-vdW-DF2": -1.16, "HSE06": -1.03}, {"member": "Cl", "note": "Back bonds broken in the cell: 5 (5 of them to the starting surface's bridging OH, NHₓ or F). Added atoms that lie beneath a neighbour, other than H on N, O or a halogen: 0. Still whole: 0 of the 1 HCl. New bonds among the surface's own atoms: 1 Ga–N. Formed, and still on the surface: 1 NH₃ (1 bonded to an atom of the surface).", "r²SCAN+rVV10": -1.57, "RPBE": -0.98, "rev-vdW-DF2": -1.43, "HSE06": -1.21}], "agreement": {"margin": 0.03, "all methods": {"on_each_member's_sign": {"agree": 2, "disagree": 0}, "on_each_pair's_order": {"agree": 0, "disagree": 1}}, "RPBE against r²SCAN+rVV10": {"on_each_member's_sign": {"agree": 2, "disagree": 0}, "on_each_pair's_order": {"agree": 0, "disagree": 1}, "mean_difference": 0.435, "mean_absolute_difference_as_percent_of_the_mean_size": 30.3, "mean_absolute_difference_in_changes_between_members_as_percent_of_their_mean_size": 114.8}, "rev-vdW-DF2 against r²SCAN+rVV10": {"on_each_member's_sign": {"agree": 2, "disagree": 0}, "on_each_pair's_order": {"agree": 1, "disagree": 0}, "mean_difference": 0.14, "mean_absolute_difference_as_percent_of_the_mean_size": 9.8, "mean_absolute_difference_in_changes_between_members_as_percent_of_their_mean_size": 0.0}, "HSE06 against r²SCAN+rVV10": {"on_each_member's_sign": {"agree": 2, "disagree": 0}, "on_each_pair's_order": {"agree": 1, "disagree": 0}, "mean_difference": 0.315, "mean_absolute_difference_as_percent_of_the_mean_size": 22.0, "mean_absolute_difference_in_changes_between_members_as_percent_of_their_mean_size": 33.3}}}, {"quantity": "the rise of the vacuum level over the slab's inside, in eV", "methods_and_checks": ["r²SCAN+rVV10, on the lowest structures that a search on learned potentials and DFT's relaxations found. A mean or a change counts from the starting surface. RPBE, rev-vdW-DF2 and HSE06 are single points on the r²SCAN+rVV10 structures and lattice, and of those only rev-vdW-DF2 has dispersion. The cell keeps the untreated lattice, so a modified layer can be strained. Energies have no zero-point, thermal or spin–orbit terms, and none is a barrier. These values haven't been checked against measurements. A rebuilt layer's shift of levels depends on the structure that its search ended in, which all the methods share. In 76 such layers a second search moved it by a mean 22% (0.24 eV) in r²SCAN+rVV10, and by up to 2 eV, with a change of sign. It moved 78 plain overlayers' shifts by a mean 4%, and seven of those by 0.05 to 0.5 eV."], "members": [{"member": "F", "r²SCAN+rVV10": 0.08, "RPBE": 0.07, "rev-vdW-DF2": 0.07, "HSE06": 0.09}, {"member": "Cl", "r²SCAN+rVV10": 0.67, "RPBE": 0.66, "rev-vdW-DF2": 0.65, "HSE06": 0.69}], "agreement": {"margin": 0.03, "all methods": {"on_each_member's_sign": {"agree": 2, "disagree": 0}, "on_each_pair's_order": {"agree": 1, "disagree": 0}}, "RPBE against r²SCAN+rVV10": {"on_each_member's_sign": {"agree": 2, "disagree": 0}, "on_each_pair's_order": {"agree": 1, "disagree": 0}, "mean_difference": -0.01, "mean_absolute_difference_as_percent_of_the_mean_size": 2.7, "mean_absolute_difference_in_changes_between_members_as_percent_of_their_mean_size": 0.0}, "rev-vdW-DF2 against r²SCAN+rVV10": {"on_each_member's_sign": {"agree": 2, "disagree": 0}, "on_each_pair's_order": {"agree": 1, "disagree": 0}, "mean_difference": -0.015, "mean_absolute_difference_as_percent_of_the_mean_size": 4.0, "mean_absolute_difference_in_changes_between_members_as_percent_of_their_mean_size": 1.7}, "HSE06 against r²SCAN+rVV10": {"on_each_member's_sign": {"agree": 2, "disagree": 0}, "on_each_pair's_order": {"agree": 1, "disagree": 0}, "mean_difference": 0.015, "mean_absolute_difference_as_percent_of_the_mean_size": 4.0, "mean_absolute_difference_in_changes_between_members_as_percent_of_their_mean_size": 1.7}}}, {"quantity": "the energy to take off NH₃(g), in eV", "methods_and_checks": ["r²SCAN+rVV10. Each value is one local removal from the lowest structure that a search found, with ligands from within 5 Å. What stays behind was only relaxed, so a value is an upper bound, and can jump by several eV between members with the atom that was within reach and how well its hole heals. All the methods share those structures, so their agreement doesn't make such a jump a trend in etching. None has been checked against a measurement. RPBE, rev-vdW-DF2 and HSE06 are single points on the r²SCAN+rVV10 structures and lattice, and of those only rev-vdW-DF2 has dispersion. The cell keeps the untreated lattice, so a modified layer can be strained. Energies have no zero-point, thermal or spin–orbit terms, and none is a barrier."], "members": [{"member": "F", "note": "Bonds cut: none. It had 3 of its 3 ligands already.", "r²SCAN+rVV10": 0.64, "RPBE": 0.15, "rev-vdW-DF2": 0.57, "HSE06": 0.38}, {"member": "Cl", "note": "Bonds cut: 1 Ga–N. It had 3 of its 3 ligands already. With the rest in its lowest known form it would be 0.58 eV in r²SCAN+rVV10.", "r²SCAN+rVV10": 0.81, "RPBE": 0.16, "rev-vdW-DF2": 0.73, "HSE06": 0.52}], "agreement": {"margin": 0.03, "all methods": {"on_each_member's_sign": {"agree": 2, "disagree": 0}, "on_each_pair's_order": {"agree": 0, "disagree": 0, "too_close_to_tell": 1}}, "RPBE against r²SCAN+rVV10": {"on_each_member's_sign": {"agree": 2, "disagree": 0}, "on_each_pair's_order": {"agree": 0, "disagree": 0, "too_close_to_tell": 1}, "mean_difference": -0.57, "mean_absolute_difference_as_percent_of_the_mean_size": 78.6, "mean_absolute_difference_in_changes_between_members_as_percent_of_their_mean_size": 94.1}, "rev-vdW-DF2 against r²SCAN+rVV10": {"on_each_member's_sign": {"agree": 2, "disagree": 0}, "on_each_pair's_order": {"agree": 1, "disagree": 0}, "mean_difference": -0.075, "mean_absolute_difference_as_percent_of_the_mean_size": 10.3, "mean_absolute_difference_in_changes_between_members_as_percent_of_their_mean_size": 5.9}, "HSE06 against r²SCAN+rVV10": {"on_each_member's_sign": {"agree": 2, "disagree": 0}, "on_each_pair's_order": {"agree": 1, "disagree": 0}, "mean_difference": -0.275, "mean_absolute_difference_as_percent_of_the_mean_size": 37.9, "mean_absolute_difference_in_changes_between_members_as_percent_of_their_mean_size": 17.6}}}]}